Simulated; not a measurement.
{"title": "The binding of Si–O pairs in NiAl", "host": {"structure": "CsCl type", "space_group": "Pm-3m (221)", "sites_in_the_supercell": 108, "its_shortest_side_Å": 12.1}, "method": "Plane-wave PAW DFT in VASP 6.6.1, at 0 K and with no zero-point energy, in one periodic supercell of the ideal crystal. The learned potential PET-MAD proposed starts, and r²SCAN relaxed them. PBEsol and RPBE are single points on those structures, scaled to each one's own volume, and might themselves prefer others. All three share r²SCAN's corrections for a denser k-mesh and for elastic images. Relaxations were at a fixed lattice, at 420 eV on a 2×2×2 Γ-centred mesh. The pairs' began shaken, and any symmetry that they nearly ended with was then made exact. The guests' values are from final single points at 500 eV, on a 4×4×4 Γ-centred mesh, with Gaussian smearing of 0.2 eV extrapolated to none. The denser mesh is 6×6×6 Γ-centred, with r²SCAN's density held, so VASP warns of its stress and forces, which aren't used. The potential relaxed 18 placings of the pair, and r²SCAN 4 of those: the nearest few, and the potential's lowest. So a lower form, or a bound one further apart, can have been missed. Sites are compared without the correction for images, with each of the host's elements equally far under its pure form, and another composition can favour another site. No run with a guest had spin.", "definitions": "A binding energy is the total energy of the two lone guests' cells, less that of the pair's cell and the perfect one, so it's positive where they attract. It's corrected for each cell's elastic energy with its periodic images, by point dipoles in an anisotropic continuum, from r²SCAN's stresses and stiffness in all three methods. Each guest is on the site that r²SCAN found lowest for it alone, of those listed as tried, and may shift in a pair. Only the lowest place of each sort is given, and another, such as a second kind of void, can lie within 0.03 eV. The host lacks only the atoms that the guests replace. No further vacancy, antisite or third guest takes part, and nothing precipitates, though any of those may lie far lower. Spins are collinear, with no spin–orbit coupling. A relaxation volume is that by which the free crystal would swell, and a moment is that in the atom's own sphere. A guest's neighbours are the host's atoms up to 0.35 Å beyond its nearest. A lone guest's offset of under 0.1 Å from its site may only be left from a shaken start.", "lab_check": "Pairs in compounds haven't been checked against measurements.", "known_errors": "The cell's size is probably the largest error. Going from 108 to 256 atoms moved r²SCAN's binding energy of the closest pair by 0.004 eV (2%) for Al–Al in Cu and 0.005 (10%) for Cu–Cu in Al, but by 0.08 (48%) for Ti–O in Al, whose greatest fell by 0.06 (60%). So one of under about 0.1 eV may be the cell's, even where the methods agree. Relaxing at the coarser settings can leave 0.02 eV, which is 20% of a weak binding of 0.1 eV. In five cases, denser meshes moved r²SCAN's by up to 0.024 eV (at most 14% of a case's largest), and the other two methods', with the shared correction, by up to 0.04 (at most 42%). In two, a higher cutoff with harder datasets moved them by up to 0.008 eV (5%). Those tests moved a lone guest's relaxation volume by up to 1.3 Å³ (20%). A harder search with the same potential, from another seed, found no lower pair in 6 of 6 cases. All these tests were in Al or Cu, but for one of the self-consistent mesh in Mo. Halving the smearing moves a binding energy by 0.005 eV on average (5% of a weak one), and by up to 0.025. No second code has repeated these values.", "host's_volume_per_atom_Å³": {"r²SCAN": 11.72, "PBEsol": 11.73, "RPBE": 12.4}, "lone_guests_in_r²SCAN": {"Si": {"site": "in place of Al", "other_sites_tried_eV_above_it": {"in place of Ni": 1.76}, "neighbours_Å": "8 Ni at 2.40", "off_its_site_Å": 0.0, "Bader_charge": 0.15, "relaxation_volume_Å³": -2.1, "principal_elastic_dipoles_eV": [-2.3, -2.3, -2.3]}, "O": {"site": "off-centre in a vacancy of Ni", "other_sites_tried_eV_above_it": {"off-centre in a vacancy of Al": 2.43, "between the sites": 1.11}, "neighbours_Å": "4 Al at 1.98, 1 Ni at 1.98", "off_its_site_Å": 1.17, "Bader_charge": -1.71, "relaxation_volume_Å³": 0.8, "principal_elastic_dipoles_eV": [0.3, 0.3, 2.2]}}, "pairs": [{"distance_Å": 2.63, "binding_energy_eV": {"r²SCAN": -0.271, "PBEsol": -0.291, "RPBE": -0.187}, "of_which_the_corrections_eV": {"for_images": 0.007, "to_the_densest_mesh": -0.007}, "r²SCAN": {"their_sites'_distance_Å": 2.48, "shared_neighbours": 1, "change_in_relaxation_volume_Å³": 2.3, "host's_largest_move_Å": 0.25, "Si": {"neighbours_Å": "2 Ni at 2.32, 2 Ni at 2.36, 2 Ni at 2.44, 1 Ni at 2.66", "off_its_site_Å": 0.23, "Bader_charge": 0.1}, "O": {"neighbours_Å": "1 Al at 1.80, 2 Al at 1.91, 1 Ni at 2.01", "off_its_site_Å": 1.18, "Bader_charge": -1.65}}}, {"distance_Å": 3.29, "binding_energy_eV": {"r²SCAN": 0.005, "PBEsol": -0.021, "RPBE": -0.011}, "of_which_the_corrections_eV": {"for_images": -0.001, "to_the_densest_mesh": -0.005}, "r²SCAN": {"their_sites'_distance_Å": 2.48, "shared_neighbours": 0, "change_in_relaxation_volume_Å³": -0.1, "host's_largest_move_Å": 0.29, "Si": {"neighbours_Å": "1 Ni at 2.39, 3 Ni at 2.40, 1 Ni at 2.41, 2 Ni at 2.46", "off_its_site_Å": 0.01, "Bader_charge": -0.01}, "O": {"neighbours_Å": "1 Al at 1.96, 3 Al at 1.98, 1 Ni at 1.99", "off_its_site_Å": 1.16, "Bader_charge": -1.71}}}, {"distance_Å": 3.79, "binding_energy_eV": {"r²SCAN": 0.055, "PBEsol": 0.053, "RPBE": 0.057}, "of_which_the_corrections_eV": {"for_images": -0.001, "to_the_densest_mesh": -0.007}, "r²SCAN": {"their_sites'_distance_Å": 4.75, "shared_neighbours": 1, "change_in_relaxation_volume_Å³": 0.2, "host's_largest_move_Å": 0.36, "Si": {"neighbours_Å": "1 Ni at 2.27, 1 Ni at 2.34, 1 Ni at 2.38, 2 Ni at 2.39, 1 Ni at 2.44, 2 Ni at 2.45", "off_its_site_Å": 0.08, "Bader_charge": 0.24}, "O": {"neighbours_Å": "1 Al at 1.95, 2 Al at 1.97, 1 Al at 1.99, 1 Ni at 2.00", "off_its_site_Å": 1.2, "Bader_charge": -1.72}}}, {"distance_Å": 4.56, "binding_energy_eV": {"r²SCAN": 0.032, "PBEsol": 0.031, "RPBE": 0.029}, "of_which_the_corrections_eV": {"for_images": -0.001, "to_the_densest_mesh": -0.005}, "r²SCAN": {"their_sites'_distance_Å": 4.75, "shared_neighbours": 0, "change_in_relaxation_volume_Å³": 0.2, "host's_largest_move_Å": 0.3, "Si": {"neighbours_Å": "6 Ni at 2.39, 1 Ni at 2.40, 1 Ni at 2.41", "off_its_site_Å": 0.02, "Bader_charge": 0.19}, "O": {"neighbours_Å": "1 Al at 1.96, 2 Al at 1.97, 1 Ni at 1.98, 1 Al at 1.99", "off_its_site_Å": 1.17, "Bader_charge": -1.72}}}], "greatest_binding_energy_of_these_eV": {"r²SCAN": 0.055, "PBEsol": 0.053, "RPBE": 0.057}, "the_methods'_agreement": {"the_closest_form": "repels in r²SCAN, PBEsol and RPBE", "each_method's_lowest_form": "attracts in r²SCAN, PBEsol and RPBE", "methods_that_prefer_another_form_than_r²SCAN's_by_over_0.02_eV": "none"}, "pairing_constant": {"about": "The number of pairs over the product of the lone guests' numbers, all three counted per host atom, in a dilute solution at equilibrium. It's summed over the listed forms that bind, each by its number of orientations, and has no vibrational or magnetic entropy, so it's good only to an order of magnitude at best. It's less sure where a lone guest rattles on its site, as F does in Cu, whose 24 orientations could as well count as one. The guests may not move fast enough to reach it.", "log10_at_100_°C": {"r²SCAN": 2.0, "PBEsol": 1.9, "RPBE": 1.9}, "log10_at_400_°C": {"r²SCAN": 1.8, "PBEsol": 1.7, "RPBE": 1.7}}, "atoms_near_r²SCAN's_lowest_pair_Å": "Si 0.00 0.00 0.00; O -1.50 -1.50 3.15; Al -2.87 -2.87 2.95; Al -2.87 -0.09 2.95; Al -0.09 -2.87 2.95; Al -0.10 -0.10 2.99; Ni -1.38 -1.38 1.15; Ni 1.35 1.35 -1.35; Ni 1.33 1.33 1.46; Ni 1.36 -1.44 -1.35; Ni -1.44 1.36 -1.35; Ni -1.44 -1.44 -1.36; Ni -1.44 1.34 1.46; Ni 1.34 -1.44 1.46; Al 2.84 -0.05 0.05; Al -0.05 -0.05 -2.84; Al -0.05 2.84 0.05; Al -0.03 -2.97 0.03; Al -2.97 -0.03 0.03; Ni -4.42 -1.48 4.35; Ni -1.48 -4.42 4.35; Ni -1.48 1.45 4.35; Ni 1.45 -1.48 4.35; Al -2.89 -2.89 5.77; Al -2.89 -0.07 5.77; Al -0.07 -2.89 5.77; Ni -4.35 -1.48 1.51; Ni -1.48 -4.35 1.51; Al -0.07 -0.07 5.77", "doubts": ["Some of these results are doubtful; see the notes after them."], "notes_on_the_results": {"doubts": ["Alone, O is in effect an interstitial bound to a vacancy, so part of a binding may be to the vacancy."]}, "run_times": ["a reference's energy against its size, by r²SCAN in VASP, 3 runs (2 to 4 atoms): 86 to 297 s each on 32 vCPUs (AMD EPYC).", "a reference's energy against its size, by PBEsol in VASP (2 atoms): 44 s on 32 vCPUs (AMD EPYC).", "a reference's energy against its size, by RPBE in VASP (2 atoms): 51 s on 32 vCPUs (AMD EPYC).", "a relaxation by r²SCAN at the quick settings, in VASP, 15 runs (108 to 109 atoms): 941 to 7,756 s each on 32 vCPUs (AMD EPYC, Intel Xeon).", "the strained host, for its stiffness, by r²SCAN in VASP, 6 runs (2 atoms): 2,172 to 2,793 s each on 32 vCPUs (AMD EPYC, Intel Xeon).", "tests of the perfect cell for a distortion and a moment, by r²SCAN in VASP (108 atoms): 7,415 s on 32 vCPUs (AMD EPYC).", "a single point by r²SCAN at the final settings, and on a denser mesh with its density held, in VASP, 12 runs (108 to 109 atoms): 1,847 to 17,507 s each on 32 vCPUs (AMD EPYC, Intel Xeon).", "a search with the learned potential PET-MAD, 9 runs: 47 to 177 s each on 8 vCPUs (AMD EPYC, Intel Xeon).", "a single point by PBEsol at the final settings, in VASP, 7 runs (108 atoms): 435 to 3,631 s each on 32 vCPUs (AMD EPYC).", "a single point by RPBE at the final settings, in VASP, 7 runs (108 atoms): 608 to 4,606 s each on 32 vCPUs (AMD EPYC, Intel Xeon)."]}